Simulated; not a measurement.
{"formula": "Li3RaAs2", "space_group": "C2/m", "property": "Bader charges", "method": {"name": "r²SCAN, with Bader's analysis of the density", "program": "our DFT code", "known_error": "In our tests on over 100 crystals, our DFT code's and VASP's mean charges of an element differed by 0.01 e in the median, and by about 0.3 e at most, in perchlorates, where our DFT code's match a calculation with all the electrons."}, "notes": ["Sites are numbered by element in the order of the structure's list, and are given only where an element's atoms differ by 0.05 e or more.", "A Bader charge is not an oxidation state: in a salt it's usually smaller, and in an alloy it also counts how the atoms share the space.", "Our own script averages the atoms' charges, and gives any maximum of the density on a bond between two like atoms of a non-metal or metalloid to those atoms.", "The values leave out spin–orbit coupling.", "The remaining notes are on the crystal's structure and ground state.", "Nearly all the compounds of Ra from which the hull is built are copies of like elements' compounds, so a missing competing phase is likelier than usual."], "structure": {"cell": {"a": 16.122, "b": 4.53, "c": 8.011, "beta": 113.57}, "sites": [["Li", "4i", 0.0259, 0, 0.3467], ["Li", "4i", 0.3176, 0, 0.55], ["Li", "4i", 0.3993, 0, 0.3154], ["Ra", "4i", 0.1535, 0, 0.085], ["As", "4i", 0.1718, 0, 0.6486], ["As", "4i", 0.4822, 0, 0.8317]], "relaxed_in": "r²SCAN", "starting_structure": "a guess, made by putting other elements into another crystal's structure, with its cell estimated from like compounds, by learned potentials and a fit to DFT's volumes"}, "values": {"mean_charges_e": {"Li": 0.86, "Ra": 1.3, "As": -1.94}, "charges_of_unlike_sites_e": {"As1": -2.32, "As2": -1.56}, "mean_basin_volumes_Å3": {"Li": 4.0, "Ra": 32.8, "As": 44.6}}, "ground_state": {"method": "r²SCAN", "program": "our DFT code", "energy_above_hull_meV_per_atom": 10, "magnetic_order": "none"}, "notes_on_the_results": {"notes": ["The remaining notes are on the crystal's structure and ground state.", "At its size, the gap in r²SCAN is typically 20 to 40% too narrow, by our tests, and can be under half the real one."]}, "run_times": {"this_property": ["Our DFT code, r²SCAN single point with Bader charges (12 atoms, 144 k-points): 60 s on 4 vCPUs (Intel Xeon)."]}}